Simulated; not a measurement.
{"material": "R-3m LiPb(01-12) on I4/mmm CsAuCl₃(112)", "family": "metals on semiconductors and insulators", "design": {"substrate": "CsAuCl3", "film": "LiPb", "fit": 1}, "method": "Our DFT code. r²SCAN+rVV10 with PAW at 480 eV and a dipole correction, on two stoichiometric slabs that meet at one interface, in vacuum. A metal's slab is about 12 Å thick, and another's about 18 to 22 Å, or less in the densest crystals. The learned potential PET-MAD, with D3, thins the strained film, relaxes each slab's far face, and searches the placings of a few stored endings. It moves a magnetic metal, and some other magnets, only as a whole, and those thin as a usual metal does. For up to three pairs of endings, DFT then relaxes up to 6 Å on each side of the interface, with the rest of the film rigid, and the same atoms of each slab alone. The values are those of the pair with the highest work of separation less the cost of its two cuts, which is the potential's less what the bare slabs gain in DFT. Band edges are the unstrained bulk crystals' in HSE06, plus spin–orbit shifts from r²SCAN in VASP where an element is as heavy as Cu (in a magnet, only with Se, Br, Te or I). They are lined up by the atoms' potentials in each slab's middle, and followed to the interface along any field there. Where a metal's carriers enter r²SCAN's own bands, they are read just behind the relaxed atoms. The crystals were relaxed once beforehand in VASP's r²SCAN+rVV10, and PET-MAD ranked their faces.", "check_against_measurements": {"summary": "The barriers were compared with published measurements on 249 pairs, whatever face was measured and with a pair's two barriers related by its measured gap, and were 0.45 eV off for electrons and 0.53 for holes (root mean square), with the largest misses on wide gaps. Their differences between two substrates under one metal beat predicting none, though for electrons only narrowly without the gaps of over 5 eV, but those between two metals on one substrate didn't: they were 0.44 eV off against 0.38, though 70% of those measured at 0.2 eV or more had the right sign. The works were compared with those of 62 pairs, mostly from liquid drops on ceramics or glass and then raised by 28% (the median by which the solid metals' calculated surface energies exceed their liquids' measured surface tensions), and were 0.76 J/m² too high on average, most of all on nitrides, SiC and diamond, and their differences were worse than predicting none (1.04 against 0.54 J/m²). The dipole is unchecked. Where two metals' barriers were calculated to differ by 0.65 eV or more, the measured difference was typically a third of that, so a ranking of metals is the calculation's, and may not hold in real contacts. The 25 electron barriers that were calculated at 0.6 eV or less, with 1.5 eV or more for holes, were 0.5 eV too low on average. About a fifth of the library was added after this comparison: most of its magnets, ordered alloys and semimetals, every crystal of over 24 atoms, and those with Pr, Nd or a noble gas. Eleven electron barriers with those metals, seven of them Cr's, were then 0.77 eV off, or 0.43 without Cr on BN, which was 2.2 eV too low. Three more were stopped unfinished.", "properties": {"electron barrier": {"bar": "missed, with an error in a change of substrate of 0.63 eV, against a bar of 0.40 and 1.31 for predicting no change", "least_change_taken_as_resolved": "0.65 eV"}, "hole barrier": {"bar": "missed, with an error in a change of substrate of 0.80 eV, against a bar of 0.40 and 1.71 for predicting no change", "least_change_taken_as_resolved": "0.8 eV"}}, "failed": {"a barrier's change between two metals on one substrate": "an error of 0.44 eV, against a bar of 0.40 and 0.38 for predicting no change", "work of separation": "an error in a change of 1.04 J/m², against a bar of 0.45 and 0.54 for predicting no change"}}, "known_limit": "Against measurements of liquid metals on crystals with a gap, this method's works of separation did worse than predicting no change. They are those of ideal, clean faces, and can be many times the measured ones, above all on diamond, SiC and nitrides. Our DFT code often warns that a k-mesh, which is shifted off Γ, lacks the crystal's symmetry. For 107 bulk crystals with that warning, the HSE06 gaps were within 0.1 eV of VASP's. Its effect on the slabs is untested.", "no_result": "In the learned potential PET-MAD the two crystals' atoms mix at once, so the search found no abrupt interface.", "run_times": ["r²SCAN+rVV10 potentials and edges of a bulk crystal in our DFT code (10 atoms): 8 s on 16 vCPUs (AMD EPYC).", "HSE06 band edges of a bulk crystal in our DFT code (10 atoms): 12 s on 16 vCPUs (AMD EPYC)."]}